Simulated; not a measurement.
{"formula": "TiW2", "space_group": "P-3m1", "property": "a calculation that gave no result", "of": {"calculation": "magnetocrystalline anisotropy", "settings": {"functional": "r2SCAN", "self-consistent": false}}, "method": {"name": "magnetocrystalline anisotropy, for the crystal as relaxed in r²SCAN", "program": "dft"}, "caution": "The crystal's structure or ground state is in some doubt; see the notes after the results.", "structure": {"cell": {"a": 4.487, "c": 2.74}, "sites": [["Ti", "1a", 0, 0, 0], ["W", "2d", "1/3", "2/3", 0.3521]], "relaxed_in": "r²SCAN", "starting_structure": "a guess, made by putting other elements into another crystal's structure, and relaxing or resizing it with learned potentials"}, "ground_state": {"method": "r²SCAN", "program": "dft", "energy_above_hull_meV_per_atom": 9, "magnetic_order": "antiferromagnetic", "kind_of_order_is_decided_in_this_method": false}, "notes_on_the_results": {"notes": ["The anisotropy is not settled, since the spins' response to spin–orbit coupling could not be solved.", "The remaining notes are on the crystal's structure and ground state.", "The magnetic order is undecided, since the lowest states are too close to rank with confidence. DFT often gives a metal weak moments that the real one lacks, so this one's may not be real."]}, "run_times": {"this_calculation": ["r²SCAN single point with force-theorem magnetic anisotropy, stopped by an error (6 atoms, 490 k-points, spin-polarised): 20 s on 16 vCPUs (AMD EPYC)."]}}